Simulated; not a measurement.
{"formula": "MnNb3Te6", "space_group": "P6_322", "property": "Bader charges", "method": {"name": "r²SCAN+rVV10, with Bader's analysis of the density", "program": "our DFT code", "known_error": "In our tests on over 100 crystals, our DFT code's and VASP's mean charges of an element differed by 0.01 e in the median, and by about 0.3 e at most, in perchlorates, where our DFT code's match a calculation with all the electrons."}, "notes": ["A Bader charge is not an oxidation state: in a salt it's usually smaller, and in an alloy it also counts how the atoms share the space.", "Our own script averages the atoms' charges, and gives any maximum of the density on a bond between two like atoms of a non-metal or metalloid to those atoms.", "Electrons between the atoms, as in an electride, count as an atom's unless the density has a maximum there.", "The values leave out spin–orbit coupling.", "The remaining notes are on the crystal's structure and ground state.", "r²SCAN+rVV10 can give a metal moments that are too large, or that the real one lacks, and can choose the wrong order."], "values": {"mean_charges_e": {"Mn": 0.96, "Nb": 1.14, "Te": -0.73}, "mean_basin_volumes_Å3": {"Mn": 12.8, "Nb": 16.3, "Te": 31.9}}, "structure": {"cell": {"a": 6.503, "c": 13.838}, "sites": [["Mn", "2c", "1/3", "2/3", 0.25], ["Nb", "2a", 0, 0, 0], ["Nb", "4f", "1/3", "2/3", 0.003], ["Te", "12i", 0.0107, 0.335, 0.6286]], "relaxed_in": "r²SCAN+rVV10", "starting_structure": "a guess, made by putting other elements into another crystal's structure, and relaxing or resizing it with learned potentials"}, "ground_state": {"method": "r²SCAN+rVV10", "program": "our DFT code", "energy_above_hull_meV_per_atom": 10, "magnetic_order": "antiferromagnetic"}, "run_times": {"this_property": ["Our DFT code, r²SCAN+rVV10 single point with Bader charges (40 atoms, 128 k-points, spin-polarised): 8.8 min on 16 vCPUs (AMD EPYC)."]}}